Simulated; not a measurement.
{"formula": "GaHf5S8", "space_group": "C2/m", "property": "plasma frequency and Fermi velocity", "method": {"name": "r²SCAN", "program": "The DFT code and BoltzTraP2 26.3.1", "known_error": "In our tests on 28 metals, its plasma frequencies missed the measured ones by 13% in the median and were mostly too high, most of all in the magnets Fe and FeSn, at 1.7 and 2.6 times the measured."}, "notes": ["BoltzTraP2 interpolated the bands from 5237 irreducible k-points. The sums over the Fermi surface are at 300 K, without spin–orbit coupling. The plasma frequency is Drude's, unscreened. All electrons are taken to have one mean free path λ, which isn't calculated. Correlations that make electrons heavier are left out."], "values": {"plasma_frequency_eV": 2.28, "rms_fermi_velocity_1e5_m_per_s": 2.77, "resistivity_times_mean_free_path_1e-16_ohm_m2": 28.8, "lowest_plasma_frequency_eV": 1.31, "highest_plasma_frequency_eV": 3.35, "resistivity_times_mean_free_path_along_best_axis_1e-16_ohm_m2": 14.0, "resistivity_times_mean_free_path_along_worst_axis_1e-16_ohm_m2": 80.2}, "structure": {"cell": {"a": 18.382, "b": 3.553, "c": 9.396, "beta": 104.16}, "sites": [["Ga", "2a", 0, 0, 0], ["Hf", "2d", 0, 0.5, 0.5], ["Hf", "4i", 0.1672, 0, 0.4924], ["Hf", "4i", 0.2061, 0, 0.8502], ["S", "4i", 0.0763, 0, 0.6642], ["S", "4i", 0.2585, 0, 0.3258], ["S", "4i", 0.3398, 0, 0.0016], ["S", "4i", 0.4106, 0, 0.6691]], "relaxed_in": "r²SCAN", "starting_structure": "a guess, made by putting other elements into a known structure and scaling its cell"}, "ground_state": {"method": "r²SCAN", "program": "dft", "energy_above_hull_meV_per_atom": 121, "magnetic_order": "none"}, "notes_on_the_results": {"notes": ["The plasma frequency is 3.35 eV along b, 1.64 at 4° from [10−1] and 1.31 at 20° from the normal to the ab plane, with a root mean square of 2.28. On their own k-mesh, these sums have 0.55 states per eV and atom at the Fermi level.", "The resistivity times λ is 14.0 × 10⁻¹⁶ Ω m² along b, 49.2 at 3° from [10−1] and 80.2 at 21° from the normal to the ab plane, with a harmonic mean of 28.8."]}, "run_times": {"this_property": ["r²SCAN single point with band energies, 11 runs (14 atoms, 192 k-points): from 22 s (bands at 74 k-points) to 72 s (bands at 1,678 k-points) on 16 vCPUs, summing to 7.3 min.", "BoltzTraP2, band interpolation and Boltzmann transport, 4 runs (14 atoms, 5 bands): from 2 s (74 irreducible k-points) to 10 s (1,678 irreducible k-points) on 4 vCPUs (Intel Xeon), summing to 17 s.", "BoltzTraP2, band interpolation and Boltzmann transport (14 atoms, 5 bands, 5,237 irreducible k-points): 1.9 min on 32 vCPUs (AMD EPYC).", "Together these used 3.0 vCPU-hours."]}}